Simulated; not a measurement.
{"property": "segregation of a dopant, solute or vacancy to a planar fault", "host": "ZnO", "host_structure": "wurtzite", "fault": "prismatic stacking fault on (1 1 -2 0), with a shift of 1/2[1 -1 0 1]", "guest": "Cd on a site of Zn, neutral", "series": ["Guests on sites of Zn at the prismatic stacking fault on (1 1 -2 0), with a shift of 1/2[1 -1 0 1] in wurtzite ZnO"], "definition": "A segregation energy is that of the cell with the guest at a site, less that with it at the reference, 12.2 Å from the fault's middle. A negative one means that the fault binds the guest. The record is for this charge alone, which needn't be the stable one.", "method": "r²SCAN, with plane waves and PAW, in a fixed periodic cell of 240 sites, in which the faults lie 24 Å apart and the guest 10.4 Å from its images. The learned potential PET-MAD, which knows no charge, relaxed 24 starts, with the guest or its neighbours pushed off each site. r²SCAN relaxed every atom, from each ideal site, shaken and without symmetry. The plane waves faded out smoothly about a cutoff of 540 eV, with Gaussian smearing of 0.01 eV, and energies are taken to zero width. The k-mesh was 2×2×1, shifted off Γ. The DFT code's search for lower electronic states ran on each final structure, and included magnetic ones. HSE06 and PBEsol repeated the main sites as single points on r²SCAN's structures, at 510 and 510 eV. The structures were scaled by 0.999 for PBEsol, which brings the pure host to that functional's own volume. There is no spin–orbit coupling, and no vibration or temperature. Neighbours are listed out to 2.40 Å, or to 1.22 times the nearest one's distance if that is more.", "known_errors": "No segregation energy has been checked against a measurement. Wider or longer cells moved ten guests' energies by 0.003 eV (3%) on average, and at most by 0.019. A search with about three times the starts, and harder shakes, changed one of 32 cases drawn at random by over 0.01 eV: an interstitial H, by 0.08. None of those guests had a lone pair.", "segregation_energy_on_the_site_nearest_the_fault's_middle_eV": {"r2SCAN": -0.133, "HSE06": -0.115, "PBEsol": -0.108}, "agreement": "The methods agree on the sign. They span 0.025, or 21% of their mean size.", "sites": [{"height_ang": 0.93, "segregation_energy_eV": {"r2SCAN": -0.133, "HSE06": -0.115, "PBEsol": -0.108}, "r2SCAN": {"without_the_guest": {"neighbours_ang": "1 O at 1.932, 1 O at 1.970, 1 O at 1.975, 1 O at 2.062", "bader_charge_e": 1.28}, "neighbours_ang": "1 O at 2.115, 1 O at 2.145, 1 O at 2.187, 1 O at 2.314", "move_off_the_site_ang": 0.17, "bader_charge_e": 1.21, "gap_on_a_mesh_that_misses_the_band_edges_eV": 2.06}}, {"height_ang": 2.52, "segregation_energy_eV": {"r2SCAN": 0.079, "HSE06": 0.083, "PBEsol": 0.075}, "r2SCAN": {"without_the_guest": {"neighbours_ang": "1 O at 1.936, 1 O at 1.971, 2 O at 1.976", "bader_charge_e": 1.3}, "neighbours_ang": "1 O at 2.121, 2 O at 2.165, 1 O at 2.174", "move_off_the_site_ang": 0.04, "bader_charge_e": 1.22, "gap_on_a_mesh_that_misses_the_band_edges_eV": 2.06}}, {"height_ang": 4.15, "segregation_energy_eV": {"r2SCAN": -0.003}, "r2SCAN": {"without_the_guest": {"neighbours_ang": "2 O at 1.970, 2 O at 1.975", "bader_charge_e": 1.29}, "neighbours_ang": "3 O at 2.163, 1 O at 2.177", "move_off_the_site_ang": 0.01, "bader_charge_e": 1.22, "gap_on_a_mesh_that_misses_the_band_edges_eV": 2.05}}, {"height_ang": -5.77, "segregation_energy_eV": {"r2SCAN": 0.004}, "r2SCAN": {"without_the_guest": {"neighbours_ang": "3 O at 1.970, 1 O at 1.979", "bader_charge_e": 1.29}, "neighbours_ang": "3 O at 2.161, 1 O at 2.179", "move_off_the_site_ang": 0.01, "bader_charge_e": 1.22, "gap_on_a_mesh_that_misses_the_band_edges_eV": 2.05}}, {"height_ang": 10.62, "segregation_energy_eV": {"r2SCAN": 0.0}, "r2SCAN": {"without_the_guest": {"neighbours_ang": "3 O at 1.971, 1 O at 1.979", "bader_charge_e": 1.29}, "neighbours_ang": "3 O at 2.162, 1 O at 2.179", "move_off_the_site_ang": 0.01, "bader_charge_e": 1.22, "gap_on_a_mesh_that_misses_the_band_edges_eV": 2.05}}, {"height_ang": 12.24, "role": "the reference", "stands_at_eV": 0.0, "r2SCAN": {"without_the_guest": {"neighbours_ang": "3 O at 1.971, 1 O at 1.979", "bader_charge_e": 1.29}, "neighbours_ang": "3 O at 2.162, 1 O at 2.179", "move_off_the_site_ang": 0.01, "bader_charge_e": 1.22, "gap_on_a_mesh_that_misses_the_band_edges_eV": 2.05}}], "relaxation_volume_at_the_reference_from_the_cell's_pressure_r2SCAN_ang3": 7.6, "clean_fault_r2SCAN": {"energy_mJ_per_m2": 522, "expansion_along_the_normal_ang": 0.215, "volume_for_each_site_ang3": 11.92}, "perfect_crystal_r2SCAN": {"space_group": "P6_3mc (186)", "unstrained_cell_to_which_the_indices_refer": {"a_ang": 3.236, "b_ang": 3.236, "c_ang": 5.212, "alpha": 90.0, "beta": 90.0, "gamma": 120.0}, "bulk_modulus_at_fixed_shape_and_sites_GPa": 150, "unstrained_gap_eV": 1.26}, "structures_r2SCAN": {"about": "The atoms are those nearest the guest, in Å from it, with z along the fault's normal.", "cell_ang": [[10.423, 0.0, 0.0], [0.0, 11.208, 0.0], [-2.606, 0.0, 24.482]], "at_a_height_of_0.93_ang": ["Cd 0.000 0.000 0.000", "O 0.635 0.850 1.830", "O 0.651 -0.231 -2.031", "O -2.185 -0.100 0.009", "O 0.613 -2.231 -0.036", "Zn -0.052 -2.143 -1.879", "O 3.149 -0.135 0.014", "Zn -0.068 2.672 1.678", "Zn 2.596 0.766 1.651", "Zn 2.611 -0.200 -1.901", "Zn -2.721 0.774 1.643", "Zn -2.703 -0.164 -1.886", "Zn -0.084 -0.196 3.312", "Zn 2.567 -2.126 0.008", "Zn -2.677 -2.079 0.024", "Zn -0.065 -3.005 1.594", "O -2.027 -2.111 -1.848", "O 0.577 3.455 0.021", "Zn -0.073 0.742 -3.519"], "at_the_reference": ["Cd 0.000 0.000 0.000", "O 0.678 1.020 1.781", "O 0.678 1.020 -1.781", "O 0.677 -2.054 0.000", "O -2.179 -0.001 0.000", "O 3.187 -0.001 0.000", "Zn 2.640 0.949 -1.649", "Zn 2.640 0.949 1.650", "Zn 2.639 -1.904 0.000", "Zn -2.666 0.947 1.646", "Zn -2.666 0.947 -1.646", "Zn -2.666 -1.900 0.000", "Zn -0.013 2.843 -1.653", "Zn -0.013 2.843 1.653", "Zn -0.015 -2.851 -1.644", "Zn -0.015 -2.851 1.644", "Zn -0.015 0.001 -3.296", "Zn -0.015 0.001 3.296"]}, "run_times": ["r²SCAN relaxation of the perfect crystal, in the DFT code (4 atoms): 13 s on 8 vCPUs (AMD EPYC).", "a search of a boundary's structures on the learned potential PET-MAD (60 atoms): 88 s on 16 vCPUs (AMD EPYC).", "r²SCAN relaxation of a fault, with single points of it and of the perfect crystal, in the DFT code (60 atoms): 965 s on 16 vCPUs (Intel Xeon).", "a search of a guest's sites and forms on the learned potential PET-MAD (240 atoms): 106 s on 16 vCPUs (Intel Xeon).", "r²SCAN runs of the wide cell without a guest, in the DFT code, 2 runs (240 atoms): 28 to 194 s each on 16 vCPUs (AMD EPYC, Intel Xeon).", "r²SCAN relaxation and single point of a guest at one site, in the DFT code, 6 runs (240 atoms): 481 to 815 s each on 16 vCPUs (AMD EPYC, Intel Xeon).", "HSE06 single points on r²SCAN's structures, in the DFT code (240 atoms): 2,213 s on 32 vCPUs (AMD EPYC).", "PBEsol search for the perfect crystal's volume, in the DFT code (4 atoms): 4 s on 8 vCPUs (AMD EPYC).", "PBEsol single points on r²SCAN's structures, in the DFT code, 3 runs (240 atoms): 215 to 359 s each on 16 vCPUs (AMD EPYC 9755, Intel Xeon)."]}